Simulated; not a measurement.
{"series": "Single impacts of F at 5 eV on bare faces of the class: oxide, along the normal, aimed at a point 0.1 Å from the highest atom of the first element in the host's formula", "what_changes": "the material or face, and with it the cell", "about": "These values are gathered from the members' own records, and the series may have further members that aren't given here. A pair of members is compared in the methods that have both. The methods disagree on it if two put it in opposite orders, each by more than any stated margin, and it's otherwise too close to tell if one is within that margin. Signs are counted likewise. A percentage is null where the mean size is within the margin. Agreement between methods doesn't show that they're right.", "quantities": [{"quantity": "the share of its energy that the projectile takes away, in %", "methods_and_checks": ["Each value is from one trajectory of a neutral atom into a slab at rest, by Born–Oppenheimer dynamics in VASP in the functional that is named. It hasn't been checked against measurements. The periodic cells are small, which can change what leaves and the damage. Such cells were tested against much larger ones with Ar, on a learned potential. Where either cell lost an atom off its top, both lost as many in about 70%. The counts of broken bonds differed by 28% of their mean. Bonds are judged by distance."], "members": [{"member": "bare amorphous InGaZnO₄", "note": "In r²SCAN: The F is reflected, and keeps 0.58 eV (11.5% of its energy). Nothing else leaves within 182 fs. No bond is left broken or new. Its own record lists a doubt.", "r²SCAN": 11.5}, {"member": "bare monoclinic HfO₂(-111)", "note": "In r²SCAN: The F is reflected, and keeps 1.42 eV (28.4% of its energy). Nothing else leaves within 142 fs. No bond is left broken or new. Its own record lists a doubt.", "r²SCAN": 28.4}]}, {"quantity": "the projectile's greatest depth beneath the host's highest atom, in Å", "methods_and_checks": ["Each value is from one trajectory of a neutral atom into a slab at rest, by Born–Oppenheimer dynamics in VASP in the functional that is named. It hasn't been checked against measurements."], "members": [{"member": "bare amorphous InGaZnO₄", "note": "Its own record lists a doubt.", "r²SCAN": -0.35}, {"member": "bare monoclinic HfO₂(-111)", "note": "Its own record lists a doubt.", "r²SCAN": -0.59}]}, {"quantity": "the greatest kinetic energy of any of the slab's atoms, in eV", "methods_and_checks": ["Each value is from one trajectory of a neutral atom into a slab at rest, by Born–Oppenheimer dynamics in VASP in the functional that is named. It hasn't been checked against measurements."], "members": [{"member": "bare amorphous InGaZnO₄", "note": "Its own record lists a doubt.", "r²SCAN": 1.96}, {"member": "bare monoclinic HfO₂(-111)", "note": "Its own record lists a doubt.", "r²SCAN": 1.69}]}, {"quantity": "the potential energy at the step with the greatest force on the projectile, in eV", "methods_and_checks": ["Single points in VASP on structures from one r²SCAN trajectory for each member, counted from the slab at rest and the projectile far away. All the methods share those structures, and what an impact leaves is partly chance, so their agreement doesn't make a jump between members a trend. No such energy has been checked against a measurement."], "members": [{"member": "bare amorphous InGaZnO₄", "note": "Its own record lists a doubt.", "r²SCAN": 3.51, "r²SCAN+rVV10": 3.44, "PBEsol": 3.11, "RPBE": 4.05}, {"member": "bare monoclinic HfO₂(-111)", "note": "Its own record lists a doubt.", "r²SCAN": 4.04, "r²SCAN+rVV10": 3.95, "PBEsol": 3.62, "RPBE": 4.74}], "agreement": {"margin": 0.2, "all methods": {"on_each_member's_sign": {"agree": 2, "disagree": 0}, "on_each_pair's_order": {"agree": 1, "disagree": 0}}, "r²SCAN+rVV10 against r²SCAN": {"on_each_member's_sign": {"agree": 2, "disagree": 0}, "on_each_pair's_order": {"agree": 1, "disagree": 0}, "mean_difference": -0.08, "mean_absolute_difference_as_percent_of_the_mean_size": 2.1, "mean_absolute_difference_in_changes_between_members_as_percent_of_their_mean_size": 3.8}, "PBEsol against r²SCAN": {"on_each_member's_sign": {"agree": 2, "disagree": 0}, "on_each_pair's_order": {"agree": 1, "disagree": 0}, "mean_difference": -0.41, "mean_absolute_difference_as_percent_of_the_mean_size": 10.9, "mean_absolute_difference_in_changes_between_members_as_percent_of_their_mean_size": 3.8}, "RPBE against r²SCAN": {"on_each_member's_sign": {"agree": 2, "disagree": 0}, "on_each_pair's_order": {"agree": 1, "disagree": 0}, "mean_difference": 0.62, "mean_absolute_difference_as_percent_of_the_mean_size": 16.4, "mean_absolute_difference_in_changes_between_members_as_percent_of_their_mean_size": 30.2}}}]}